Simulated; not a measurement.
{"series": "The (100) films of TiSi (FeB type) with both faces ending in Ti that, as cut, lies 0.86 Å above the next layer, of Si", "what_changes": "the thickness", "about": "These values are gathered from the members' own records, and the series may have further members that aren't given here. A pair of members is compared in the methods that have both. The methods disagree on it if two put it in opposite orders, each by more than any stated margin, and it's otherwise too close to tell if one is within that margin. Signs are counted likewise. A percentage is null where the mean size is within the margin. Agreement between methods doesn't show that they're right.", "quantities": [{"quantity": "the ballistic conductance per area along [010], in 1/(fΩ m²)", "methods_and_checks": ["Plane-wave DFT in VASP, for perfect, free-standing cuts through the crystal, relaxed in r²SCAN in their shortest repeat, and scaled to each other method's lattice. Sizes are nominal. The ballistic conductance counts the open channels at 300 K, and isn't a resistivity. It hasn't been checked against measurements."], "members": [{"member": "0.33 nm, of Ti2Si2", "note": "In PBEsol and RPBE the structure from r²SCAN's first relaxation is over 10 meV lower than this one, and has a conductance that differs by over a tenth. So any agreement between the methods rests on this structure. It has moments in r²SCAN, unlike the bulk in these runs. r²SCAN tends to overestimate a metal's moments, so they may be too large or spurious. The methods differ by over half on the largest moment, which is part of their spread. In r²SCAN two starts ended in different states of the spins, and this is the lowest that we found. In PBEsol and RPBE the conductance changes by over half within 0.1 eV of the chemical potential, so a small error in the levels would move it much. In PBEsol and RPBE two starts ended in different states of the spins. ", "r²SCAN": 0.514}, {"member": "0.65 nm, of Ti4Si4", "note": "In r²SCAN, PBEsol and RPBE the conductance changes by over half within 0.1 eV of the chemical potential, so a small error in the levels would move it much.", "r²SCAN": 0.0763, "PBEsol": 0.144, "RPBE": 0.116}, {"member": "1.30 nm, of Ti8Si8", "note": "In r²SCAN, PBEsol and RPBE the conductance changes by over half within 0.1 eV of the chemical potential, so a small error in the levels would move it much.", "r²SCAN": 0.125, "PBEsol": 0.155, "RPBE": 0.138}, {"member": "1.95 nm, of Ti12Si12", "note": "In r²SCAN, PBEsol and RPBE the conductance changes by over half within 0.1 eV of the chemical potential, so a small error in the levels would move it much.", "r²SCAN": 0.183, "PBEsol": 0.189, "RPBE": 0.184}, {"member": "2.93 nm, of Ti18Si18", "r²SCAN": 0.204, "PBEsol": 0.207, "RPBE": 0.205}]}, {"quantity": "the ballistic conductance per area along [001], in 1/(fΩ m²)", "methods_and_checks": ["Plane-wave DFT in VASP, for perfect, free-standing cuts through the crystal, relaxed in r²SCAN in their shortest repeat, and scaled to each other method's lattice. Sizes are nominal. The ballistic conductance counts the open channels at 300 K, and isn't a resistivity. It hasn't been checked against measurements."], "members": [{"member": "0.33 nm, of Ti2Si2", "note": "In PBEsol and RPBE the structure from r²SCAN's first relaxation is over 10 meV lower than this one, and has a conductance that differs by over a tenth. So any agreement between the methods rests on this structure. It has moments in r²SCAN, unlike the bulk in these runs. r²SCAN tends to overestimate a metal's moments, so they may be too large or spurious. The methods differ by over half on the largest moment, which is part of their spread. In r²SCAN two starts ended in different states of the spins, and this is the lowest that we found. In PBEsol and RPBE the conductance changes by over half within 0.1 eV of the chemical potential, so a small error in the levels would move it much. In PBEsol and RPBE two starts ended in different states of the spins. ", "r²SCAN": 0.763}, {"member": "0.65 nm, of Ti4Si4", "note": "In r²SCAN, PBEsol and RPBE the conductance changes by over half within 0.1 eV of the chemical potential, so a small error in the levels would move it much.", "r²SCAN": 0.0496, "PBEsol": 0.0983, "RPBE": 0.0804}, {"member": "1.30 nm, of Ti8Si8", "note": "In r²SCAN, PBEsol and RPBE the conductance changes by over half within 0.1 eV of the chemical potential, so a small error in the levels would move it much.", "r²SCAN": 0.175, "PBEsol": 0.202, "RPBE": 0.188}, {"member": "1.95 nm, of Ti12Si12", "note": "In r²SCAN, PBEsol and RPBE the conductance changes by over half within 0.1 eV of the chemical potential, so a small error in the levels would move it much.", "r²SCAN": 0.179, "PBEsol": 0.187, "RPBE": 0.184}, {"member": "2.93 nm, of Ti18Si18", "r²SCAN": 0.192, "PBEsol": 0.193, "RPBE": 0.193}]}, {"quantity": "the excess energy over the bulk and any surplus element, for the nominal surface, as a mean of both faces, in J/m²", "methods_and_checks": ["Plane-wave DFT in VASP, for perfect, free-standing cuts through the crystal, relaxed in r²SCAN in their shortest repeat, and scaled to each other method's lattice. Sizes are nominal. The ballistic conductance counts the open channels at 300 K, and isn't a resistivity. It hasn't been checked against measurements."], "members": [{"member": "0.33 nm, of Ti2Si2", "note": "In PBEsol and RPBE the structure from r²SCAN's first relaxation is over 10 meV lower than this one, and has a conductance that differs by over a tenth. So any agreement between the methods rests on this structure. It has moments in r²SCAN, unlike the bulk in these runs. r²SCAN tends to overestimate a metal's moments, so they may be too large or spurious. The methods differ by over half on the largest moment, which is part of their spread. In r²SCAN two starts ended in different states of the spins, and this is the lowest that we found. In PBEsol and RPBE the conductance changes by over half within 0.1 eV of the chemical potential, so a small error in the levels would move it much. In PBEsol and RPBE two starts ended in different states of the spins. ", "r²SCAN": 2.4, "PBEsol": 2.57, "RPBE": 2.1}, {"member": "0.65 nm, of Ti4Si4", "note": "In r²SCAN, PBEsol and RPBE the conductance changes by over half within 0.1 eV of the chemical potential, so a small error in the levels would move it much.", "r²SCAN": 2.42, "PBEsol": 2.57, "RPBE": 2.09}, {"member": "1.30 nm, of Ti8Si8", "note": "In r²SCAN, PBEsol and RPBE the conductance changes by over half within 0.1 eV of the chemical potential, so a small error in the levels would move it much.", "r²SCAN": 2.47, "PBEsol": 2.61, "RPBE": 2.13}, {"member": "1.95 nm, of Ti12Si12", "note": "In r²SCAN, PBEsol and RPBE the conductance changes by over half within 0.1 eV of the chemical potential, so a small error in the levels would move it much.", "r²SCAN": 2.47, "PBEsol": 2.62, "RPBE": 2.13}, {"member": "2.93 nm, of Ti18Si18", "r²SCAN": 2.48, "PBEsol": 2.62, "RPBE": 2.14}], "agreement": {"margin": 0.03, "all methods": {"on_each_member's_sign": {"agree": 5, "disagree": 0}, "on_each_pair's_order": {"agree": 4, "disagree": 0, "too_close_to_tell": 6}}, "PBEsol against r²SCAN": {"on_each_member's_sign": {"agree": 5, "disagree": 0}, "on_each_pair's_order": {"agree": 6, "disagree": 0, "too_close_to_tell": 4}, "mean_difference": 0.15, "mean_absolute_difference_as_percent_of_the_mean_size": 6.1, "mean_absolute_difference_in_changes_between_members_as_percent_of_their_mean_size": 33.3}, "RPBE against r²SCAN": {"on_each_member's_sign": {"agree": 5, "disagree": 0}, "on_each_pair's_order": {"agree": 4, "disagree": 0, "too_close_to_tell": 6}, "mean_difference": -0.33, "mean_absolute_difference_as_percent_of_the_mean_size": 13.5, "mean_absolute_difference_in_changes_between_members_as_percent_of_their_mean_size": 42.9}}}]}